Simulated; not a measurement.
{"material": "Pa-3 MgTe₂(100) on Fm-3m PbSe(100)", "family": "junctions of semiconductors and insulators", "design": {"substrate": "PbSe", "film": "MgTe2", "fit": 1}, "method": "One abrupt interface between two stoichiometric slabs in vacuum, at 0 K, with the film strained to the substrate. Indices are on the axes of each space group's standard setting. Each crystal was relaxed beforehand in r²SCAN+rVV10 in VASP. The learned potential PET-MAD ranked its faces and endings, and with D3 chose the arrangement, and but for magnetic metals and some other magnets set the film's thinning and inner displacements and each slab's far face, which DFT holds as they are. r²SCAN+rVV10 in our DFT code (PAW, 480 eV, dipole correction) relaxed up to 6 Å on each side of the interface, and the same atoms of each slab alone, for up to three pairs of endings. The values are those of the pair with the highest work of separation less the cost of its two cuts, which is the potential's less what the bare slabs gain in DFT. Band edges are those of the unstrained bulk crystals in HSE06, plus any spin–orbit shift, lined up by the atoms' potentials in each slab's middle, and followed to the interface along any field there. The spin–orbit shifts of PbSe are HSE06's own, on that build. They're how far the whole zone's edges move, against the mean potential, when the coupling is turned on. The spin–orbit shifts of MgTe₂ are from r²SCAN in VASP.", "check_against_measurements": {"summary": "The valence offsets were compared with published measurements on 103 pairs, whatever face was measured, and the conduction offsets on 40, many of them derived from measured gaps. They were 0.91 and 0.93 eV off (root mean square). Half of the valence offsets were within 0.38 eV, but 19 missed by over 1 eV, and the worst by 3.9 eV. Sorted afterwards, those with a face that is said to be made neutral by a partly filled plane, or with a warning of a field, did no better than predicting no change, and those with a gap of over 6 eV were about 1.2 eV off. The work and the dipole are unchecked. About a fifth of the library was added after this comparison: most of its magnets, ordered alloys and semimetals, every crystal of over 24 atoms, and those with Pr, Nd or a noble gas.", "properties": {"valence offset": {"bar": "missed, with a mean error in a change of 0.92 eV, against a bar of 0.35 and 1.76 for predicting no change", "least_change_taken_as_resolved": "0.95 eV"}, "conduction offset": {"bar": "missed, with a mean error in a change of 0.70 eV, against a bar of 0.35 and 1.42 for predicting no change", "least_change_taken_as_resolved": "0.95 eV"}}}, "known_limit": "Our DFT code often warns that a k-mesh, which is shifted off Γ, lacks the crystal's symmetry. For 107 bulk crystals with that warning, the HSE06 gaps were within 0.1 eV of VASP's. Its effect on the slabs is untested.", "warnings": ["Nothing tests how far the two crystals would react in time, or whether this interface could be grown. Other faces, endings or oxygen contents can give very different values."], "caution": "Some of these results are doubtful; see the notes after them.", "substrate": {"formula": "PbSe", "space_group": "Fm-3m", "lattice_lengths_A": [6.145, 6.145, 6.145], "face": "(100)", "cells_in_the_ending": 1, "outer_planes_before_relaxing": "PbSe, PbSe at 3.1 Å", "on_the_relaxed_bare_face": "each element's outermost atom lies at a depth of 0.0 Å for Se and 0.1 Å for Pb", "hse06_gap_eV": 0.15, "r2scan_rvv10_gap_without_spin_orbit_coupling_eV": 0.57, "spin_orbit_coupling_included": true, "bare_ionisation_energy_eV": 4.53, "bare_electron_affinity_eV": 4.37}, "film": {"formula": "MgTe2", "space_group": "Pa-3", "lattice_lengths_A": [7.043, 7.043, 7.043], "face": "(100)", "cells_in_the_ending": 1, "outer_planes_before_relaxing": "Te₂, Mg₂ at 0.8 Å, Te₂ at 1.6 Å", "on_the_relaxed_bare_face": "each element's outermost atom lies at a depth of 0.0 Å for Te and 1.1 Å for Mg", "note": "The lattice lengths are the unstrained crystal's, and the bare levels the strained film's.", "hse06_gap_eV": 1.74, "r2scan_rvv10_gap_without_spin_orbit_coupling_eV": 1.33, "spin_orbit_coupling_included": true, "bare_ionisation_energy_eV": 5.49, "bare_electron_affinity_eV": 3.75}, "fit": "2 cells of MgTe₂(100) on 5 of PbSe(100), with [01-1] along [01-3], in 94.4 Å² and 164 atoms; the film is strained by −2.5% and −2.5% in the plane and +1.9% along its normal", "values": {"valence_offset_eV": -0.83, "conduction_offset_eV": 0.76, "work_of_separation_J_per_m2": 0.34, "shortest_distance_across_A": 3.24, "interface_dipole_eV": 0.13, "alignment": "straddling (type I), with the lower conduction edge in PbSe and the higher valence edge in PbSe"}, "standard_errors": {}, "definitions": {"valence_offset_eV": "The film's valence edge less the substrate's.", "conduction_offset_eV": "The film's conduction edge less the substrate's.", "work_of_separation_J_per_m2": "The energy to part the interface into two relaxed slabs, with the film still strained.", "shortest_distance_across_A": "The shortest distance between an atom of the substrate and one of the film.", "interface_dipole_eV": "How far joining raises the film's levels against the substrate's, from where a common vacuum level puts them."}, "search": ["the learned potential PET-MAD, with D3's dispersion, relaxed 32 placings, and has a work of separation of 0.35 J/m² for this one", "PbSe ends, before relaxing and in one cell of its face, in PbSe, PbSe at 3.1 Å", "MgTe₂ ends, before relaxing and in one cell of its face, in Te₂, Mg₂ at 0.8 Å, Te₂ at 1.6 Å"], "other_endings": [], "bonding": "shortest distance across 3.24 Å (Te–Se, the film's atom first); contacts within 1.17 times their covalent radii and 0.7 Å of both atoms' shortest: none", "structure": {"cell_A": [[4.345, 8.69, 0.0], [-8.69, 4.345, 0.0], [0.0, 0.0, 61.44]], "symbols": "Pb Se Pb Se Pb Se Pb Se Pb Se Pb Se Pb Se Pb Se Pb Se Pb Se Pb Se Pb Se Pb Se Pb Se Pb Se Pb Se Pb Se Pb Se Pb Se Pb Se Pb Se Pb Se Pb Se Pb Se Pb Se Pb Se Pb Se Pb Se Pb Se Pb Se Pb Se Pb Se Pb Se Pb Se Pb Se Pb Se Pb Se Pb Se Pb Se Pb Se Te Te Mg Mg Te Te Te Te Mg Mg Te Te Te Te Mg Mg Te Te Te Te Mg Mg Te Te Te Te Mg Mg Te Te Te Te Mg Mg Te Te Te Te Mg Mg Te Te Te Te Mg Mg Te Te Te Te Mg Mg Te Te Te Te Mg Mg Te Te Te Te Mg Mg Te Te Te Te Mg Mg Te Te Te Te Mg Mg Te Te Te Te Mg Mg Te Te", "substrate_atoms": 80, "positions_from_the_learned_potential_A": [[-2.18, 6.52, 6.8], [-4.35, 4.34, 6.78], [-4.35, 4.34, 9.67], [-2.18, 6.51, 9.68], [-2.17, 6.52, 12.88], [-4.35, 4.35, 12.88], [-4.35, 4.35, 15.96], [-2.17, 6.52, 15.96], [-2.17, 6.52, 19.03], [-4.35, 4.35, 19.03], [-4.35, 4.35, 22.1], [-2.17, 6.52, 22.1], [-2.16, 6.5, 25.27], [-4.35, 4.35, 25.26], [-4.44, 4.29, 28.22], [-2.11, 6.49, 28.16], [-2.18, 10.86, 6.8], [-4.35, 8.68, 6.78], [-4.35, 8.69, 9.67], [-2.18, 10.86, 9.68], [-2.17, 10.86, 12.88], [-4.35, 8.69, 12.88], [-4.35, 8.69, 15.96], [-2.17, 10.86, 15.96], [-2.17, 10.86, 19.03], [-4.35, 8.69, 19.03], [-4.35, 8.69, 22.1], [-2.17, 10.86, 22.1], [-2.19, 10.85, 25.3], [-4.33, 8.67, 25.25], [-4.34, 8.62, 28.23], [-2.15, 10.81, 28.17], [-6.52, 6.52, 6.8], [-4.35, 13.03, 6.78], [4.34, 8.69, 9.67], [-6.52, 6.51, 9.68], [-6.52, 6.52, 12.88], [0.0, 0.0, 12.88], [0.0, 0.0, 15.96], [-6.52, 6.52, 15.96], [-6.52, 6.52, 19.03], [0.0, 0.0, 19.03], [0.0, 0.0, 22.1], [-6.52, 6.52, 22.1], [-6.53, 6.53, 25.32], [-8.68, 4.36, 25.25], [-0.07, 0.05, 28.25], [-6.5, 6.53, 28.26], [2.17, 6.52, 6.8], [-0.0, 4.34, 6.78], [-0.0, 4.34, 9.67], [2.17, 6.51, 9.68], [2.17, 6.52, 12.88], [0.0, 4.35, 12.88], [0.0, 4.35, 15.96], [2.17, 6.52, 15.96], [2.17, 6.52, 19.03], [0.0, 4.35, 19.03], [0.0, 4.35, 22.1], [2.17, 6.52, 22.1], [2.21, 6.52, 25.28], [0.03, 4.36, 25.28], [0.02, 4.42, 28.27], [2.25, 6.54, 28.16], [-2.18, 2.17, 6.8], [-0.0, 8.68, 6.78], [-0.0, 8.69, 9.67], [-2.18, 2.17, 9.68], [-2.17, 2.17, 12.88], [0.0, 8.69, 12.88], [0.0, 8.69, 15.96], [-2.17, 2.17, 15.96], [-2.17, 2.17, 19.03], [0.0, 8.69, 19.03], [0.0, 8.69, 22.1], [-2.17, 2.17, 22.1], [-2.16, 2.21, 25.31], [0.03, 8.69, 25.29], [0.0, 8.71, 28.18], [-2.16, 2.22, 28.19], [-0.58, 4.28, 54.66], [1.1, 10.1, 54.66], [1.05, 2.17, 53.54], [-3.21, 4.06, 53.54], [-6.06, 4.09, 53.03], [-3.39, 6.95, 53.04], [-2.21, 3.7, 50.92], [-0.55, 9.58, 50.92], [-4.28, 7.43, 50.21], [-2.14, 11.86, 50.21], [-4.22, 4.7, 49.34], [-1.56, 7.57, 49.34], [-0.47, 4.31, 47.4], [1.21, 10.13, 47.4], [-7.58, 6.38, 46.58], [-3.23, 4.21, 46.58], [-5.99, 4.11, 45.75], [-3.33, 6.98, 45.75], [-2.25, 3.72, 43.81], [-0.56, 9.54, 43.81], [-4.32, 7.47, 42.99], [-2.14, 11.81, 42.99], [-4.22, 4.7, 42.16], [-1.56, 7.57, 42.16], [-0.47, 4.31, 40.22], [1.21, 10.13, 40.23], [-7.58, 6.38, 39.4], [-3.23, 4.21, 39.4], [-5.99, 4.11, 38.57], [-3.33, 6.98, 38.58], [-2.25, 3.72, 36.64], [-0.56, 9.54, 36.64], [-4.33, 7.48, 35.83], [-2.15, 11.77, 35.78], [-4.25, 4.71, 35.04], [-1.56, 7.53, 35.03], [-0.46, 4.34, 33.0], [1.22, 10.12, 32.84], [-7.5, 6.35, 32.5], [-3.26, 4.33, 32.42], [-5.93, 4.2, 31.39], [-3.33, 7.04, 31.2], [-2.75, 10.79, 54.66], [-5.41, 7.93, 54.66], [-1.12, 8.69, 53.54], [-5.38, 10.58, 53.54], [0.46, 6.27, 53.03], [3.13, 9.13, 53.04], [-4.38, 10.22, 50.92], [-7.07, 7.41, 50.92], [2.23, 9.61, 50.21], [0.03, 5.35, 50.21], [2.3, 6.87, 49.34], [-8.07, 5.4, 49.34], [-2.64, 10.83, 47.4], [-5.31, 7.96, 47.4], [-1.06, 8.56, 46.58], [-5.41, 10.73, 46.58], [0.52, 6.28, 45.75], [3.18, 9.15, 45.75], [-4.42, 10.23, 43.81], [-7.08, 7.36, 43.81], [2.2, 9.64, 42.99], [0.03, 5.29, 42.99], [2.3, 6.87, 42.16], [-8.07, 5.4, 42.16], [-2.64, 10.83, 40.22], [-5.31, 7.96, 40.23], [-1.06, 8.56, 39.4], [-5.41, 10.73, 39.4], [0.52, 6.28, 38.57], [3.18, 9.15, 38.58], [-4.42, 10.23, 36.64], [-7.08, 7.36, 36.64], [2.15, 9.68, 35.77], [0.02, 5.26, 35.83], [2.25, 6.89, 35.06], [-8.1, 5.36, 35.06], [-2.55, 10.79, 32.93], [-5.22, 7.98, 33.04], [-1.02, 8.35, 32.36], [-5.42, 10.79, 32.48], [0.65, 6.21, 31.28], [3.41, 9.11, 31.46]], "relaxed_positions_A": [[-2.18, 6.52, 6.8], [-4.35, 4.34, 6.78], [-4.35, 4.34, 9.67], [-2.18, 6.51, 9.68], [-2.17, 6.52, 12.88], [-4.35, 4.35, 12.88], [-4.35, 4.35, 15.96], [-2.17, 6.52, 15.96], [-2.17, 6.52, 19.03], [-4.35, 4.35, 19.03], [-4.35, 4.35, 22.1], [-2.17, 6.52, 22.1], [-2.18, 6.51, 25.23], [-4.36, 4.35, 25.24], [-4.4, 4.31, 28.17], [-2.13, 6.5, 28.17], [-2.18, 10.86, 6.8], [-4.35, 8.68, 6.78], [-4.35, 8.69, 9.67], [-2.18, 10.86, 9.68], [-2.17, 10.86, 12.88], [-4.35, 8.69, 12.88], [-4.35, 8.69, 15.96], [-2.17, 10.86, 15.96], [-2.17, 10.86, 19.03], [-4.35, 8.69, 19.03], [-4.35, 8.69, 22.1], [-2.17, 10.86, 22.1], [-2.19, 10.86, 25.26], [-4.33, 8.67, 25.24], [-4.33, 8.66, 28.19], [-2.17, 10.82, 28.17], [-6.52, 6.52, 6.8], [-4.35, 13.03, 6.78], [4.34, 8.69, 9.67], [-6.52, 6.51, 9.68], [-6.52, 6.52, 12.88], [0.0, 0.0, 12.88], [0.0, 0.0, 15.96], [-6.52, 6.52, 15.96], [-6.52, 6.52, 19.03], [0.0, 0.0, 19.03], [0.0, 0.0, 22.1], [-6.52, 6.52, 22.1], [-6.53, 6.53, 25.29], [-8.69, 4.37, 25.25], [-0.02, 0.04, 28.2], [-6.51, 6.54, 28.27], [2.17, 6.52, 6.8], [-0.0, 4.34, 6.78], [-0.0, 4.34, 9.67], [2.17, 6.51, 9.68], [2.17, 6.52, 12.88], [0.0, 4.35, 12.88], [0.0, 4.35, 15.96], [2.17, 6.52, 15.96], [2.17, 6.52, 19.03], [0.0, 4.35, 19.03], [0.0, 4.35, 22.1], [2.17, 6.52, 22.1], [2.19, 6.52, 25.25], [0.02, 4.37, 25.26], [0.03, 4.38, 28.22], [2.23, 6.55, 28.17], [-2.18, 2.17, 6.8], [-0.0, 8.68, 6.78], [-0.0, 8.69, 9.67], [-2.18, 2.17, 9.68], [-2.17, 2.17, 12.88], [0.0, 8.69, 12.88], [0.0, 8.69, 15.96], [-2.17, 2.17, 15.96], [-2.17, 2.17, 19.03], [0.0, 8.69, 19.03], [0.0, 8.69, 22.1], [-2.17, 2.17, 22.1], [-2.16, 2.2, 25.28], [0.01, 8.69, 25.27], [0.02, 8.73, 28.15], [-2.17, 2.22, 28.21], [-0.59, 4.26, 54.68], [1.09, 10.08, 54.68], [1.04, 2.15, 53.56], [-3.22, 4.04, 53.56], [-6.07, 4.07, 53.05], [-3.4, 6.93, 53.06], [-2.22, 3.68, 50.94], [-0.56, 9.56, 50.94], [-4.3, 7.41, 50.23], [-2.15, 11.84, 50.23], [-4.23, 4.68, 49.36], [-1.57, 7.55, 49.36], [-0.48, 4.29, 47.42], [1.2, 10.11, 47.43], [-7.59, 6.36, 46.6], [-3.24, 4.19, 46.6], [-6.01, 4.09, 45.77], [-3.35, 6.96, 45.77], [-2.26, 3.7, 43.83], [-0.57, 9.52, 43.84], [-4.33, 7.45, 43.01], [-2.16, 11.79, 43.01], [-4.23, 4.68, 42.18], [-1.57, 7.55, 42.19], [-0.48, 4.29, 40.24], [1.2, 10.11, 40.25], [-7.59, 6.36, 39.43], [-3.24, 4.19, 39.42], [-6.01, 4.09, 38.6], [-3.35, 6.96, 38.6], [-2.26, 3.7, 36.66], [-0.57, 9.52, 36.66], [-4.35, 7.47, 35.81], [-2.16, 11.74, 35.76], [-4.24, 4.69, 35.03], [-1.56, 7.52, 35.03], [-0.46, 4.32, 33.0], [1.21, 10.1, 32.83], [-7.47, 6.33, 32.47], [-3.25, 4.36, 32.37], [-5.9, 4.17, 31.37], [-3.34, 7.06, 31.12], [-2.76, 10.77, 54.68], [-5.43, 7.91, 54.68], [-1.13, 8.67, 53.56], [-5.39, 10.56, 53.56], [0.45, 6.25, 53.05], [3.12, 9.11, 53.06], [-4.4, 10.2, 50.94], [-7.08, 7.38, 50.94], [2.22, 9.58, 50.23], [0.02, 5.33, 50.23], [2.29, 6.85, 49.36], [-8.09, 5.38, 49.36], [-2.65, 10.81, 47.42], [-5.32, 7.94, 47.43], [-1.07, 8.54, 46.6], [-5.42, 10.71, 46.6], [0.51, 6.26, 45.77], [3.17, 9.13, 45.77], [-4.43, 10.21, 43.83], [-7.09, 7.34, 43.84], [2.19, 9.62, 43.01], [0.02, 5.27, 43.01], [2.29, 6.85, 42.18], [-8.09, 5.38, 42.19], [-2.65, 10.81, 40.24], [-5.32, 7.94, 40.25], [-1.07, 8.54, 39.43], [-5.42, 10.71, 39.42], [0.51, 6.26, 38.6], [3.17, 9.13, 38.6], [-4.43, 10.21, 36.66], [-7.09, 7.34, 36.66], [2.14, 9.67, 35.75], [0.01, 5.24, 35.82], [2.25, 6.88, 35.07], [-8.1, 5.35, 35.06], [-2.55, 10.77, 32.91], [-5.21, 7.97, 33.03], [-1.0, 8.31, 32.31], [-5.42, 10.79, 32.45], [0.67, 6.14, 31.23], [3.41, 9.13, 31.46]], "largest_force_eV_per_A": 0.033}, "notes_on_the_results": {"warnings": ["Spin–orbit coupling may close or invert PbSe's gap, so its edges may be out by a few tenths of an eV.", "The comparison with measurements had no search of the whole zone, and took every spin–orbit shift from r²SCAN, so it doesn't test how the edges of PbSe are found here."]}, "run_times": ["structure search with the learned potential PET-MAD and D3 (164 atoms): 217 s on 16 vCPUs (AMD EPYC).", "r²SCAN+rVV10 potentials and edges of a bulk crystal in our DFT code, 2 runs (2 to 12 atoms): 4 to 6 s each on 16 vCPUs (AMD EPYC).", "HSE06 band edges of a bulk crystal in our DFT code, 2 runs (2 to 12 atoms): 6 to 18 s each on 16 vCPUs (AMD EPYC).", "r²SCAN+rVV10 relaxation of a slab in our DFT code, 3 runs (80 to 164 atoms): 41 to 654 s each on 16 vCPUs (AMD EPYC).", "r²SCAN+rVV10 single point of a slab in our DFT code, 3 runs (80 to 164 atoms): 24 to 341 s each on 16 vCPUs (AMD EPYC).", "HSE06 band edges of PbSe, at listed points and over the zone, in our DFT code (2 atoms): 9 s on 16 vCPUs (Intel Xeon).", "HSE06 band edges of PbSe over the zone, without and with spin–orbit coupling, each started from r²SCAN, in our DFT code (2 atoms): 41 s on 16 vCPUs (Intel Xeon).", "HSE06 band edges of MgTe₂, at listed points and over the zone, in our DFT code (12 atoms): 14 s on 16 vCPUs (AMD EPYC)."]}